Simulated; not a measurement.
{"formula": "La2RuRh3Ge4", "space_group": "P-4m2", "property": "Bader charges", "method": {"name": "r²SCAN, with Bader's analysis of the density", "program": "our DFT code", "known_error": "In our tests on over 100 crystals, our DFT code's and VASP's mean charges of an element differed by 0.01 e in the median, and by about 0.3 e at most, in perchlorates, where our DFT code's match a calculation with all the electrons."}, "notes": ["Sites are numbered by element in the order of the structure's list, and are given only where an element's atoms differ by 0.05 e or more.", "A Bader charge is not an oxidation state: in a salt it's usually smaller, and in an alloy it also counts how the atoms share the space.", "Our own script averages the atoms' charges, and gives any maximum of the density on a bond between two like atoms of a non-metal or metalloid to those atoms.", "Electrons between the atoms, as in an electride, count as an atom's unless the density has a maximum there."], "values": {"mean_charges_e": {"La": 1.58, "Ru": -0.55, "Rh": -0.66, "Ge": -0.16}, "charges_of_unlike_sites_e": {"Rh1": -0.7, "Rh2": -0.64, "Rh3": -0.64}, "mean_basin_volumes_Å3": {"La": 21.2, "Ru": 18.7, "Rh": 18.9, "Ge": 17.3}}, "structure": {"cell": {"a": 4.222, "c": 10.489}, "sites": [["La", "2g", 0, 0.5, 0.247], ["Ru", "1a", 0, 0, 0], ["Rh", "1b", 0.5, 0.5, 0], ["Rh", "1c", 0.5, 0.5, 0.5], ["Rh", "1d", 0, 0, 0.5], ["Ge", "2g", 0, 0.5, 0.622], ["Ge", "2g", 0, 0.5, 0.8827]], "relaxed_in": "r²SCAN", "starting_structure": "a guess, made by putting other elements into another crystal's structure, and relaxing or resizing it with learned potentials"}, "ground_state": {"method": "r²SCAN", "program": "our DFT code", "energy_above_hull_meV_per_atom": 0, "magnetic_order": "none"}, "run_times": {"this_property": ["Our DFT code, r²SCAN single point with Bader charges (10 atoms, 486 k-points): 46 s on 4 vCPUs (AMD EPYC)."]}}